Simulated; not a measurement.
{"series": "The size of Sb on a site of Al in crystals with a gap, at the charge 0", "what_changes": "the host", "about": "These values are gathered from the members' own records, and the series may have further members that aren't given here. A pair of members is compared in the methods that have both. The methods disagree on it if two put it in opposite orders, each by more than any stated margin, and it's otherwise too close to tell if one is within that margin. Signs are counted likewise. A percentage is null where the mean size is within the margin. Agreement between methods doesn't show that they're right.", "quantities": [{"quantity": "the relaxation volume, in Å³", "methods_and_checks": ["Plane-wave PAW DFT, from supercells' stresses, with each method on its own lattice. Against measurements, and as a share of their mean size, HSE06 missed the volumes of 12 dopants in Si, Ge, GaAs and diamond by 20% on average, the pressure shifts of 16 levels in Si, Ge, GaAs and InP by 19%, and the traceless dipoles of 6 defects in Si and diamond by 26%, with every clear sign right. Most of those levels' shifts are largely the band's own. No other host was checked, and so no oxide or nitride."], "members": [{"member": "rhombohedral LaAlO3", "HSE06": 23.4, "DD-r²SCAN": 23.1, "r²SCAN": 23.5}, {"member": "α-Al2O3", "HSE06": 14.2, "DD-r²SCAN": 13.8, "r²SCAN": 14.5}], "agreement": {"margin": 0.7, "all methods": {"on_each_member's_sign": {"agree": 2, "disagree": 0}, "on_each_pair's_order": {"agree": 1, "disagree": 0}}, "DD-r²SCAN against HSE06": {"on_each_member's_sign": {"agree": 2, "disagree": 0}, "on_each_pair's_order": {"agree": 1, "disagree": 0}, "mean_difference": -0.35, "mean_absolute_difference_as_percent_of_the_mean_size": 1.9, "mean_absolute_difference_in_changes_between_members_as_percent_of_their_mean_size": 1.1}, "r²SCAN against HSE06": {"on_each_member's_sign": {"agree": 2, "disagree": 0}, "on_each_pair's_order": {"agree": 1, "disagree": 0}, "mean_difference": 0.2, "mean_absolute_difference_as_percent_of_the_mean_size": 1.1, "mean_absolute_difference_in_changes_between_members_as_percent_of_their_mean_size": 2.2}}}]}